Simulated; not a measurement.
{"material": "amorphous Ge₂₅As₁₆Si₁₃Se₄₆", "family": "chalcogenide glasses", "design": {"Ge": 25, "As": 16, "Sb": 0, "Si": 13, "Ga": 0, "chalcogens": {"Se": 100}}, "nominal_atomic_percent": {"Ge": 25, "As": 16, "Si": 13, "Se": 46.0}, "method": "One small cell of this glass, which a learned potential quenched from the melt. r²SCAN-D3 in the DFT code relaxed the atoms without spin, in a cell whose volume the potential had set, and HSE06 was run on the result. A gap lies between a cell's highest filled and lowest empty levels at Γ. The gap without tail states leaves about four orbitals per hundred atoms out of each band. The formation energy is from the elements' crystals, with no correction. The quench is many orders of magnitude faster than any real melt's, and the glass has no hydrogen or pores, so a deposited film may be denser or lighter. This composition may crystallise or unmix when it is really melted. In tests r²SCAN-D3 lowered the potential's resting cells by 20 to 75 meV/atom, so the potential's structures are approximate.", "check_against_measurements": "None of these values has been checked against measurements.", "atoms_in_the_cell": {"As": 12, "Ge": 19, "Se": 35, "Si": 10}, "shows_crystalline_order": false, "formation_energy_ev_per_atom": -0.16, "r2scan_gap_ev": 0.96, "r2scan_gap_without_tail_states_ev": 1.584, "hse06_gap_ev": 1.284, "hse06_gap_without_tail_states_ev": 1.985, "relaxation": {"converged": true, "steps": 7, "energy_change_ev": -1.707, "largest_force_left_ev_per_angstrom": 0.056}, "structure_from_the_learned_potential": {"cubic_cell_side_angstrom": 12.923, "positions_angstrom": {"As": [[11.182, 12.507, 5.547], [10.831, 9.827, 3.429], [9.257, 12.861, 3.914], [2.073, 10.706, 7.26], [10.369, 2.062, 9.795], [3.726, 3.539, 0.699], [11.382, 10.045, 5.825], [6.375, 11.116, 0.835], [8.5, 10.447, 3.947], [8.945, 9.974, 6.328], [5.323, 9.358, 2.259], [4.366, 4.573, 6.491]], "Ge": [[4.399, 4.177, 11.188], [8.335, 2.337, 11.423], [5.818, 2.109, 11.674], [8.615, 7.424, 6.617], [7.988, 1.199, 5.605], [5.595, 8.997, 4.751], [8.303, 6.611, 2.635], [2.955, 9.114, 1.631], [5.971, 10.957, 6.442], [3.125, 4.941, 4.373], [4.915, 1.331, 7.053], [6.083, 7.097, 1.463], [10.836, 7.36, 3.102], [1.315, 6.481, 5.225], [11.541, 0.504, 7.932], [5.864, 0.123, 2.589], [0.551, 7.539, 3.079], [5.461, 9.728, 8.55], [4.135, 5.562, 2.102]], "Se": [[2.196, 6.847, 1.192], [5.866, 2.433, 1.197], [9.515, 9.537, 12.671], [11.888, 3.399, 3.532], [12.701, 9.143, 10.281], [8.759, 4.499, 12.405], [3.453, 12.771, 2.157], [3.375, 8.144, 5.64], [11.205, 4.302, 9.582], [9.328, 0.814, 0.09], [2.499, 2.664, 3.912], [3.778, 12.11, 6.08], [4.309, 0.246, 11.287], [0.434, 3.281, 7.069], [10.752, 6.353, 5.428], [6.947, 6.928, 4.777], [8.482, 4.241, 3.094], [0.414, 0.133, 4.667], [2.794, 2.909, 9.744], [3.204, 10.059, 9.244], [6.162, 7.359, 11.991], [0.859, 12.494, 8.695], [5.851, 7.331, 8.551], [1.299, 9.844, 3.133], [9.368, 2.997, 6.507], [10.235, 11.75, 9.229], [2.108, 6.365, 8.621], [7.148, 0.111, 7.598], [2.826, 10.204, 12.476], [12.328, 3.059, 12.834], [12.613, 12.362, 12.143], [9.227, 7.506, 9.855], [6.954, 10.563, 10.24], [5.91, 2.003, 4.777], [11.834, 6.573, 12.544]], "Si": [[10.941, 4.596, 11.816], [4.002, 6.737, 7.355], [2.451, 4.189, 7.893], [0.487, 2.423, 4.939], [12.271, 11.381, 10.107], [10.824, 8.233, 11.309], [10.08, 4.203, 4.7], [7.88, 8.73, 11.261], [11.265, 1.272, 11.892], [4.223, 11.87, 0.216]]}}, "structure_relaxed_by_dft": {"cubic_cell_side_angstrom": 12.923, "positions_angstrom": {"As": [[11.173, 12.493, 5.738], [10.903, 9.921, 3.334], [9.281, 12.882, 4.11], [2.153, 10.725, 7.217], [10.012, 1.984, 9.84], [3.559, 3.39, 0.706], [11.422, 10.028, 5.756], [6.5, 10.804, 0.813], [8.563, 10.488, 3.994], [8.996, 9.876, 6.356], [5.424, 9.128, 2.224], [4.383, 4.595, 6.589]], "Ge": [[4.29, 4.31, 11.234], [8.159, 2.291, 11.504], [5.666, 2.235, 11.684], [8.628, 7.268, 6.55], [7.89, 1.326, 5.673], [5.647, 9.012, 4.788], [8.28, 6.771, 2.66], [3.037, 9.192, 1.602], [6.259, 11.141, 6.408], [3.096, 4.975, 4.473], [4.672, 1.413, 6.855], [6.122, 6.855, 1.349], [10.935, 7.404, 2.81], [1.327, 6.535, 5.244], [11.613, 0.599, 8.095], [6.076, 0.116, 2.429], [0.649, 7.566, 3.073], [5.612, 9.844, 8.482], [4.055, 5.456, 2.049]], "Se": [[2.252, 6.897, 1.195], [5.844, 2.58, 1.168], [9.473, 9.413, 12.742], [11.971, 3.47, 3.594], [12.783, 9.095, 10.511], [8.52, 4.521, 12.336], [3.665, 12.665, 2.072], [3.273, 8.184, 5.672], [10.921, 4.165, 9.601], [9.07, 0.578, 0.025], [2.543, 2.652, 4.021], [3.896, 11.908, 5.915], [4.545, 0.153, 11.205], [0.456, 3.378, 7.202], [10.719, 6.428, 5.27], [6.837, 6.845, 4.767], [8.578, 4.334, 2.908], [0.361, 0.227, 4.804], [2.75, 2.925, 9.837], [3.292, 9.967, 9.151], [6.066, 7.332, 11.889], [0.99, 12.416, 8.823], [5.965, 7.474, 8.318], [1.45, 9.923, 3.151], [9.298, 3.168, 6.433], [10.348, 11.607, 9.155], [2.255, 6.449, 8.828], [6.961, 0.581, 7.773], [2.899, 10.185, 12.387], [12.06, 2.985, 12.886], [12.549, 12.438, 12.15], [9.264, 7.509, 9.86], [7.017, 10.545, 10.273], [5.829, 1.984, 4.706], [11.852, 6.437, 12.451]], "Si": [[10.73, 4.53, 11.831], [3.984, 6.79, 7.382], [2.479, 4.274, 8.044], [0.55, 2.536, 5.071], [12.314, 11.307, 10.165], [10.829, 8.178, 11.355], [10.076, 4.305, 4.583], [7.834, 8.667, 11.29], [11.005, 1.204, 11.918], [4.442, 11.741, 0.14]]}}, "run_times": ["a learned potential's quench at 0.5 K/ps in LAMMPS, 4 melts to a run, 4 runs (400 atoms): 5,300 to 5,446 s each on 4 vCPUs (AMD EPYC).", "a learned potential's quench of 6 small cells in LAMMPS (78 atoms): 207 s on 4 vCPUs (AMD EPYC).", "r²SCAN-D3 relaxation, 6 runs (76 to 83 atoms): 64 to 1,057 s each on 16 vCPUs (AMD EPYC, Intel Xeon).", "r²SCAN-D3 single point, 6 runs (76 to 83 atoms): 10 to 14 s each on 16 vCPUs (AMD EPYC).", "HSE06 single point, 6 runs (76 to 83 atoms): 29 to 66 s each on 16 vCPUs (AMD EPYC, Intel Xeon)."]}